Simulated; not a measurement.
{"material": "Pmmn TaNi₃(010) on Fm-3m HfO₂(111)", "family": "metals on semiconductors and insulators", "design": {"substrate": "HfO2 Fm-3m", "film": "TaNi3", "fit": 1}, "method": "One abrupt interface between two stoichiometric slabs in vacuum, at 0 K, with the film strained to the substrate. Indices are on the axes of each space group's standard setting. Each crystal was relaxed beforehand in r²SCAN+rVV10 in VASP. The learned potential PET-MAD ranked its faces and endings, and with D3 chose the arrangement, and but for magnetic metals and some other magnets set the film's thinning and inner displacements and each slab's far face, which DFT holds as they are. r²SCAN+rVV10 in our DFT code (PAW, 480 eV, dipole correction) relaxed up to 6 Å on each side of the interface, and the same atoms of each slab alone, for up to three pairs of endings. The values are those of the pair with the highest work of separation less the cost of its two cuts, which is the potential's less what the bare slabs gain in DFT. Band edges are those of the unstrained bulk crystals in HSE06, plus any spin–orbit shift from r²SCAN in VASP, lined up by the atoms' potentials in each slab's middle, and followed to the interface along any field there.", "check_against_measurements": {"summary": "The barriers were compared with published measurements on 249 pairs, whatever face was measured and with a pair's two barriers related by its measured gap, and were 0.45 eV off for electrons and 0.53 for holes (root mean square), with the largest misses on wide gaps. Their differences between two substrates under one metal beat predicting none, though for electrons only narrowly without the gaps of over 5 eV, but those between two metals on one substrate didn't: they were 0.44 eV off against 0.38, though 70% of those measured at 0.2 eV or more had the right sign. The works were compared with those of 62 pairs, mostly from liquid drops on ceramics or glass and then raised by 28% (the median by which the solid metals' calculated surface energies exceed their liquids' measured surface tensions), and were 0.76 J/m² too high on average, most of all on nitrides, SiC and diamond, and their differences were worse than predicting none (1.04 against 0.54 J/m²). The dipole is unchecked. Where two metals' barriers were calculated to differ by 0.65 eV or more, the measured difference was typically a third of that, so a ranking of metals is the calculation's, and may not hold in real contacts. The 25 electron barriers that were calculated at 0.6 eV or less, with 1.5 eV or more for holes, were 0.5 eV too low on average. About a fifth of the library was added after this comparison: most of its magnets, ordered alloys and semimetals, every crystal of over 24 atoms, and those with Pr, Nd or a noble gas. Eleven electron barriers with those metals, seven of them Cr's, were then 0.77 eV off, or 0.43 without Cr on BN, which was 2.2 eV too low. Three more were stopped unfinished.", "properties": {"electron barrier": {"bar": "missed, with an error in a change of substrate of 0.63 eV, against a bar of 0.40 and 1.31 for predicting no change", "least_change_taken_as_resolved": "0.65 eV"}, "hole barrier": {"bar": "missed, with an error in a change of substrate of 0.80 eV, against a bar of 0.40 and 1.71 for predicting no change", "least_change_taken_as_resolved": "0.8 eV"}}, "failed": {"a barrier's change between two metals on one substrate": "an error of 0.44 eV, against a bar of 0.40 and 0.38 for predicting no change", "work of separation": "an error in a change of 1.04 J/m², against a bar of 0.45 and 0.54 for predicting no change"}}, "known_limit": "Against measurements of liquid metals on crystals with a gap, this method's works of separation did worse than predicting no change. They are those of ideal, clean faces, and can be many times the measured ones, above all on diamond, SiC and nitrides. Our DFT code often warns that a k-mesh, which is shifted off Γ, lacks the crystal's symmetry. For 107 bulk crystals with that warning, the HSE06 gaps were within 0.1 eV of VASP's. Its effect on the slabs is untested.", "warnings": ["Nothing tests how far the two crystals would react in time, or whether this interface could be grown. Other faces, endings or oxygen contents can give very different values."], "substrate": {"formula": "HfO2", "space_group": "Fm-3m", "lattice_lengths_A": [5.038, 5.038, 5.038], "face": "(111)", "cells_in_the_ending": 1, "outer_planes_before_relaxing": "O, Hf at 0.7 Å, O at 1.5 Å, O at 2.9 Å", "on_the_relaxed_bare_face": "each element's outermost atom lies at a depth of 0.0 Å for O and 0.8 Å for Hf", "hse06_gap_eV": 5.43, "r2scan_rvv10_gap_without_spin_orbit_coupling_eV": 4.29, "spin_orbit_coupling_included": true, "bare_ionisation_energy_eV": 7.87, "bare_electron_affinity_eV": 2.43}, "film": {"formula": "TaNi3", "space_group": "Pmmn", "lattice_lengths_A": [4.198, 5.043, 4.493], "face": "(010)", "cells_in_the_ending": 1, "outer_planes_before_relaxing": "TaNi, Ni₂ at 1.3 Å, TaNi at 2.5 Å", "on_the_relaxed_bare_face": "each element's outermost atom lies at a depth of 0.0 Å for Ni and 0.2 Å for Ta", "note": "The lattice lengths are the unstrained crystal's, and the bare levels the strained film's.", "bare_work_function_eV": 3.92}, "fit": "4 cells of TaNi₃(010) on 7 of HfO₂(111), with [20-1] along [2-31], in 76.9 Å² and 227 atoms; the film is strained by +4.9% and −2.8% in the plane and −0.5% along its normal", "values": {"electron_barrier_eV": 1.31, "hole_barrier_eV": 4.12, "work_of_separation_J_per_m2": 2.11, "shortest_distance_across_A": 2.03, "interface_dipole_eV": 0.18}, "standard_errors": {}, "definitions": {"electron_barrier_eV": "The substrate's conduction edge less the Fermi level.", "hole_barrier_eV": "The Fermi level less the substrate's valence edge.", "work_of_separation_J_per_m2": "The energy to part the interface into two relaxed slabs, with the film still strained.", "shortest_distance_across_A": "The shortest distance between an atom of the substrate and one of the film.", "interface_dipole_eV": "How far joining raises the film's levels against the substrate's, from where a common vacuum level puts them."}, "search": ["the learned potential PET-MAD, with D3's dispersion, relaxed 48 placings of 3 pairs of endings, and has a work of separation of 2.38 J/m² for this one", "HfO₂ ends, before relaxing and in one cell of its face, in O, Hf at 0.7 Å, O at 1.5 Å, O at 2.9 Å", "TaNi₃ ends, before relaxing and in one cell of its face, in TaNi, Ni₂ at 1.3 Å, TaNi at 2.5 Å"], "other_endings": ["in the same DFT with TaNi₃ ending in Ni₂, TaNi at 1.3 Å, Ni₂ at 2.5 Å, which ranks 0.28 J/m² behind: electron barrier 1.70 eV, hole barrier 3.73 eV, dipole +0.63 eV and work of separation 1.83 J/m², with a bare work function of 4.76 eV for TaNi₃ and Ni–O nearest across (its joined cell's furthest atom, of Ni, moved 0.33 Å)", "in the same DFT with TaNi₃ ending in Ni, TaNi at 1.3 Å, Ni₂ at 2.5 Å (the cut goes through a plane of Ni₂, and leaves it partly filled, with Ni), which ranks 0.48 J/m² behind: electron barrier 1.72 eV, hole barrier 3.71 eV, dipole +0.34 eV and work of separation 1.85 J/m², with a bare work function of 4.50 eV for TaNi₃ and Ni–O nearest across (its joined cell's furthest atom, of O, moved 0.69 Å)"], "bonding": "shortest distance across 2.03 Å (Ta–O, the film's atom first); contacts within 1.17 times their covalent radii and 0.7 Å of both atoms' shortest: Ta–O 6.5 per nm² at 2.03–2.16 Å, Ni–O 2.6 per nm² at 2.04 Å, Ni–Hf 3.9 per nm² at 2.61–2.70 Å", "structure": {"cell_A": [[-1.781, 9.255, 0.0], [-7.125, -6.17, 0.0], [0.0, 0.0, 46.08]], "symbols": "O Hf O O Hf O O Hf O O Hf O O Hf O O Hf O O Hf O O Hf O O Hf O O Hf O O Hf O O Hf O O Hf O O Hf O O Hf O O Hf O O Hf O O Hf O O Hf O O Hf O O Hf O O Hf O O Hf O O Hf O O Hf O O Hf O O Hf O O Hf O O Hf O O Hf O O Hf O O Hf O O Hf O O Hf O O Hf O O Hf O O Hf O O Hf O O Hf O O Hf O O Hf O O Hf O O Hf O O Hf O O Hf O O Hf O O Hf O O Hf O O Hf O Ni Ni Ta Ni Ni Ni Ta Ni Ni Ni Ta Ni Ni Ni Ta Ni Ni Ni Ta Ni Ni Ni Ta Ni Ni Ni Ta Ni Ni Ni Ta Ni Ni Ni Ta Ni Ni Ni Ta Ni Ni Ni Ta Ni Ni Ni Ta Ni Ni Ni Ta Ni Ni Ni Ta Ni Ni Ni Ta Ni Ni Ni Ta Ni Ni Ni Ta Ni Ni Ni Ta Ni Ni Ni Ta Ni Ni Ni Ta Ni", "substrate_atoms": 147, "positions_from_the_learned_potential_A": [[-5.34, -1.03, 7.0], [-5.35, -3.09, 7.79], [-3.56, -2.06, 8.53], [-5.34, -3.09, 9.93], [-3.57, -2.06, 10.67], [-5.34, -1.03, 11.4], [-3.56, -2.06, 12.87], [-5.34, -1.03, 13.59], [-5.34, -3.09, 14.32], [-5.34, -1.03, 15.77], [-5.34, -3.09, 16.5], [-3.56, -2.06, 17.23], [-5.34, -3.09, 18.68], [-3.56, -2.06, 19.41], [-5.34, -1.03, 20.14], [-3.54, -2.07, 21.72], [-5.37, -1.0, 22.3], [-5.39, -3.1, 23.14], [-5.37, -1.0, 24.55], [-5.21, -3.13, 25.18], [-3.57, -2.04, 25.91], [-7.12, 2.06, 7.0], [-7.13, -0.01, 7.79], [-5.34, 1.03, 8.53], [-7.12, -0.0, 9.93], [-5.35, 1.03, 10.67], [-7.12, 2.06, 11.4], [-5.34, 1.03, 12.87], [-7.12, 2.06, 13.59], [-7.12, 0.0, 14.32], [-7.12, 2.06, 15.77], [-7.12, 0.0, 16.5], [-5.34, 1.03, 17.23], [-7.12, 0.0, 18.68], [-5.34, 1.03, 19.41], [-7.12, 2.06, 20.14], [-5.35, 1.01, 21.6], [-7.11, 2.02, 22.26], [-7.18, -0.03, 23.07], [-7.14, 1.9, 24.71], [-7.01, -0.07, 25.33], [-5.21, 0.98, 26.15], [-3.56, 2.06, 7.0], [-3.57, -0.01, 7.79], [-1.78, 1.03, 8.53], [-3.56, -0.0, 9.93], [-1.79, 1.03, 10.67], [-3.56, 2.06, 11.4], [-1.78, 1.03, 12.87], [-3.56, 2.06, 13.59], [-3.56, 0.0, 14.32], [-3.56, 2.06, 15.77], [-3.56, 0.0, 16.5], [-1.78, 1.03, 17.23], [-3.56, 0.0, 18.68], [-1.78, 1.03, 19.41], [-3.56, 2.06, 20.14], [-1.77, 1.04, 21.7], [-3.56, 2.08, 22.3], [-3.64, 0.09, 23.13], [-3.46, 2.11, 24.74], [-3.52, 0.0, 25.21], [-1.73, 0.64, 26.33], [-5.34, 5.14, 7.0], [-5.35, 3.08, 7.79], [-3.56, 4.11, 8.53], [-5.34, 3.08, 9.93], [-3.57, 4.11, 10.67], [-5.34, 5.14, 11.4], [-3.56, 4.11, 12.87], [-5.34, 5.14, 13.59], [-5.34, 3.09, 14.32], [-5.34, 5.14, 15.77], [-5.34, 3.09, 16.5], [-3.56, 4.11, 17.23], [-5.34, 3.09, 18.68], [-3.56, 4.11, 19.41], [-5.34, 5.14, 20.14], [-3.62, 4.12, 21.61], [-5.34, 5.11, 22.29], [-5.36, 2.97, 23.15], [-5.26, 5.11, 24.46], [-5.37, 3.1, 25.3], [-3.76, 4.32, 26.22], [-7.12, -4.11, 7.0], [-1.78, 9.25, 7.79], [-7.12, 4.11, 8.53], [-1.78, 9.25, 9.93], [-7.13, 4.11, 10.67], [-7.12, -4.12, 11.4], [-7.12, 4.11, 12.87], [-7.12, -4.11, 13.59], [-0.0, 0.0, 14.32], [-7.12, -4.11, 15.77], [-0.0, 0.0, 16.5], [-7.12, 4.11, 17.23], [-0.0, 0.0, 18.68], [-7.12, 4.11, 19.41], [-7.12, -4.11, 20.14], [-7.09, 4.13, 21.64], [-7.14, -4.1, 22.31], [-8.79, 3.05, 23.07], [-7.38, -4.17, 24.5], [-8.86, 3.09, 25.13], [-7.17, 4.15, 25.88], [-1.78, 5.14, 7.0], [-1.78, 3.08, 7.79], [-7.12, -2.06, 8.53], [-1.78, 3.08, 9.93], [-7.13, -2.06, 10.67], [-1.78, 5.14, 11.4], [-7.12, -2.06, 12.87], [-1.78, 5.14, 13.59], [-1.78, 3.09, 14.32], [-1.78, 5.14, 15.77], [-1.78, 3.09, 16.5], [-7.12, -2.06, 17.23], [-1.78, 3.09, 18.68], [-7.12, -2.06, 19.41], [-1.78, 5.14, 20.14], [-7.1, -2.08, 21.61], [-1.77, 5.15, 22.22], [-1.85, 3.24, 23.11], [-1.71, 5.19, 24.94], [-1.77, 3.16, 25.33], [-6.9, -2.33, 26.12], [-1.78, -1.03, 7.0], [-3.57, 6.16, 7.79], [-1.78, 7.2, 8.53], [-3.56, 6.17, 9.93], [-1.79, 7.2, 10.67], [-1.78, -1.03, 11.4], [-1.78, 7.2, 12.87], [-1.78, -1.03, 13.59], [-3.56, 6.17, 14.32], [-1.78, -1.03, 15.77], [-3.56, 6.17, 16.5], [-1.78, 7.2, 17.23], [-3.56, 6.17, 18.68], [-1.78, 7.2, 19.41], [-1.78, -1.03, 20.14], [-1.79, 7.22, 21.58], [-1.75, -1.04, 22.28], [-3.41, 6.14, 23.14], [-1.8, -0.96, 24.39], [-3.54, 6.28, 25.23], [-2.2, 7.57, 26.31], [-6.84, -5.08, 39.06], [-4.85, -3.61, 39.08], [-7.04, -2.85, 37.95], [-6.49, 3.44, 38.06], [-4.77, -3.64, 36.71], [-6.8, -5.09, 36.66], [-6.32, 3.38, 35.51], [-6.85, -2.91, 35.46], [-6.8, -5.09, 34.24], [-4.76, -3.64, 34.21], [-7.04, -2.86, 32.98], [-6.51, 3.45, 32.96], [-4.77, -3.64, 31.73], [-6.81, -5.09, 31.68], [-6.36, 3.42, 30.36], [-6.85, -2.9, 30.51], [-6.89, -5.05, 29.16], [-4.88, -3.6, 29.11], [-7.11, -2.66, 28.08], [-6.58, 3.49, 27.82], [-2.83, 6.49, 39.06], [-7.96, 1.79, 39.08], [-1.26, -0.53, 37.95], [-7.83, -0.42, 38.06], [-7.88, 1.76, 36.71], [-2.8, 6.48, 36.66], [-7.65, -0.48, 35.51], [-1.06, -0.6, 35.46], [-2.79, 6.48, 34.24], [-7.88, 1.76, 34.21], [-1.25, -0.53, 32.97], [-7.85, -0.41, 32.97], [-7.9, 1.78, 31.76], [-2.81, 6.48, 31.71], [-7.68, -0.45, 30.43], [-1.11, -0.59, 30.47], [-2.85, 6.43, 29.26], [-7.96, 1.83, 29.25], [-1.24, -0.65, 27.99], [-7.91, -0.21, 27.95], [-5.5, -1.22, 39.06], [-3.51, 0.25, 39.08], [-5.71, 1.01, 37.95], [-3.37, -1.96, 38.06], [-3.43, 0.22, 36.71], [-5.47, -1.23, 36.66], [-3.2, -2.02, 35.51], [-5.51, 0.94, 35.46], [-5.46, -1.23, 34.24], [-3.43, 0.22, 34.21], [-5.71, 1.01, 32.99], [-3.39, -1.96, 32.97], [-3.43, 0.21, 31.73], [-5.47, -1.23, 31.72], [-3.25, -2.03, 30.39], [-5.5, 0.96, 30.52], [-5.46, -1.18, 29.24], [-3.43, 0.21, 29.12], [-5.75, 1.11, 28.09], [-3.27, -2.12, 27.91], [-4.16, 2.63, 39.06], [-2.17, 4.1, 39.08], [-4.37, 4.87, 37.95], [-2.04, 1.9, 38.06], [-2.1, 4.08, 36.71], [-4.13, 2.62, 36.66], [-1.87, 1.84, 35.51], [-4.18, 4.8, 35.46], [-4.13, 2.62, 34.24], [-2.09, 4.07, 34.21], [-4.36, 4.86, 32.99], [-2.06, 1.9, 32.97], [-2.09, 4.08, 31.74], [-4.14, 2.62, 31.74], [-1.89, 1.84, 30.42], [-4.18, 4.77, 30.53], [-4.09, 2.58, 29.28], [-2.12, 4.07, 29.14], [-4.38, 4.71, 28.09], [-1.93, 1.91, 27.84]], "relaxed_positions_A": [[-5.34, -1.03, 7.0], [-5.35, -3.09, 7.79], [-3.56, -2.06, 8.53], [-5.34, -3.09, 9.93], [-3.57, -2.06, 10.67], [-5.34, -1.03, 11.4], [-3.56, -2.06, 12.87], [-5.34, -1.03, 13.59], [-5.34, -3.09, 14.32], [-5.34, -1.03, 15.77], [-5.34, -3.09, 16.5], [-3.56, -2.06, 17.23], [-5.34, -3.09, 18.68], [-3.56, -2.06, 19.41], [-5.34, -1.03, 20.14], [-3.56, -2.09, 21.72], [-5.38, -1.0, 22.34], [-5.44, -3.14, 23.24], [-5.37, -0.98, 24.58], [-5.08, -3.06, 25.28], [-3.46, -1.96, 25.89], [-7.12, 2.06, 7.0], [-7.13, -0.01, 7.79], [-5.34, 1.03, 8.53], [-7.12, -0.0, 9.93], [-5.35, 1.03, 10.67], [-7.12, 2.06, 11.4], [-5.34, 1.03, 12.87], [-7.12, 2.06, 13.59], [-7.12, 0.0, 14.32], [-7.12, 2.06, 15.77], [-7.12, 0.0, 16.5], [-5.34, 1.03, 17.23], [-7.12, 0.0, 18.68], [-5.34, 1.03, 19.41], [-7.12, 2.06, 20.14], [-5.33, 1.01, 21.57], [-7.09, 2.01, 22.32], [-7.17, -0.04, 22.98], [-7.18, 1.83, 24.69], [-7.02, -0.11, 25.46], [-5.17, 1.03, 26.11], [-3.56, 2.06, 7.0], [-3.57, -0.01, 7.79], [-1.78, 1.03, 8.53], [-3.56, -0.0, 9.93], [-1.79, 1.03, 10.67], [-3.56, 2.06, 11.4], [-1.78, 1.03, 12.87], [-3.56, 2.06, 13.59], [-3.56, 0.0, 14.32], [-3.56, 2.06, 15.77], [-3.56, 0.0, 16.5], [-1.78, 1.03, 17.23], [-3.56, 0.0, 18.68], [-1.78, 1.03, 19.41], [-3.56, 2.06, 20.14], [-1.79, 0.98, 21.66], [-3.54, 2.1, 22.37], [-3.65, 0.09, 23.12], [-3.42, 2.16, 24.64], [-3.49, 0.05, 25.18], [-1.78, 0.57, 26.33], [-5.34, 5.14, 7.0], [-5.35, 3.08, 7.79], [-3.56, 4.11, 8.53], [-5.34, 3.08, 9.93], [-3.57, 4.11, 10.67], [-5.34, 5.14, 11.4], [-3.56, 4.11, 12.87], [-5.34, 5.14, 13.59], [-5.34, 3.09, 14.32], [-5.34, 5.14, 15.77], [-5.34, 3.09, 16.5], [-3.56, 4.11, 17.23], [-5.34, 3.09, 18.68], [-3.56, 4.11, 19.41], [-5.34, 5.14, 20.14], [-3.69, 4.13, 21.59], [-5.38, 5.08, 22.34], [-5.4, 2.99, 23.16], [-5.2, 5.15, 24.48], [-5.39, 3.08, 25.37], [-3.69, 4.27, 26.19], [-7.12, -4.11, 7.0], [-1.78, 9.25, 7.79], [-7.12, 4.11, 8.53], [-1.78, 9.25, 9.93], [-7.13, 4.11, 10.67], [-7.12, -4.12, 11.4], [-7.12, 4.11, 12.87], [-7.12, -4.11, 13.59], [0.0, 0.0, 14.32], [-7.12, -4.11, 15.77], [0.0, 0.0, 16.5], [-7.12, 4.11, 17.23], [0.0, 0.0, 18.68], [-7.12, 4.11, 19.41], [-7.12, -4.11, 20.14], [-7.07, 4.14, 21.59], [-7.2, -4.09, 22.39], [-8.75, 3.07, 23.04], [-7.68, -4.27, 24.46], [-8.89, 3.11, 25.11], [-7.2, 4.18, 25.69], [-1.78, 5.14, 7.0], [-1.78, 3.08, 7.79], [-7.12, -2.06, 8.53], [-1.78, 3.08, 9.93], [-7.13, -2.06, 10.67], [-1.78, 5.14, 11.4], [-7.12, -2.06, 12.87], [-1.78, 5.14, 13.59], [-1.78, 3.09, 14.32], [-1.78, 5.14, 15.77], [-1.78, 3.09, 16.5], [-7.12, -2.06, 17.23], [-1.78, 3.09, 18.68], [-7.12, -2.06, 19.41], [-1.78, 5.14, 20.14], [-7.03, -2.09, 21.57], [-1.75, 5.15, 22.27], [-1.83, 3.21, 22.83], [-1.66, 5.14, 24.84], [-1.82, 3.14, 25.61], [-6.89, -2.45, 26.07], [-1.78, -1.03, 7.0], [-3.57, 6.16, 7.79], [-1.78, 7.2, 8.53], [-3.56, 6.17, 9.93], [-1.79, 7.2, 10.67], [-1.78, -1.03, 11.4], [-1.78, 7.2, 12.87], [-1.78, -1.03, 13.59], [-3.56, 6.17, 14.32], [-1.78, -1.03, 15.77], [-3.56, 6.17, 16.5], [-1.78, 7.2, 17.23], [-3.56, 6.17, 18.68], [-1.78, 7.2, 19.41], [-1.78, -1.03, 20.14], [-1.8, 7.24, 21.54], [-1.75, -1.06, 22.29], [-3.37, 6.14, 23.14], [-1.78, -0.95, 24.34], [-3.48, 6.27, 25.24], [-2.2, 7.57, 26.28], [-6.8, -5.09, 39.06], [-4.81, -3.62, 39.08], [-7.0, -2.86, 37.95], [-6.45, 3.43, 38.06], [-4.73, -3.65, 36.71], [-6.76, -5.1, 36.66], [-6.28, 3.37, 35.51], [-6.81, -2.92, 35.46], [-6.76, -5.1, 34.24], [-4.72, -3.65, 34.21], [-7.01, -2.86, 32.97], [-6.44, 3.43, 32.95], [-4.72, -3.65, 31.72], [-6.75, -5.11, 31.69], [-6.3, 3.41, 30.36], [-6.81, -2.91, 30.5], [-6.83, -5.09, 29.15], [-4.82, -3.62, 29.14], [-7.01, -2.68, 28.08], [-6.54, 3.52, 27.77], [-2.79, 6.48, 39.06], [-7.92, 1.78, 39.08], [-1.21, -0.54, 37.95], [-7.79, -0.43, 38.06], [-7.84, 1.75, 36.71], [-2.75, 6.47, 36.66], [-7.61, -0.49, 35.51], [-1.02, -0.61, 35.46], [-2.75, 6.47, 34.24], [-7.84, 1.75, 34.21], [-1.22, -0.54, 32.97], [-7.79, -0.43, 32.97], [-7.84, 1.76, 31.75], [-2.74, 6.47, 31.72], [-7.6, -0.47, 30.47], [-1.04, -0.63, 30.48], [-2.76, 6.4, 29.24], [-7.88, 1.81, 29.26], [-1.21, -0.67, 28.01], [-7.77, -0.23, 27.96], [-5.46, -1.23, 39.06], [-3.47, 0.24, 39.08], [-5.67, 1.0, 37.95], [-3.33, -1.97, 38.06], [-3.39, 0.21, 36.71], [-5.43, -1.24, 36.66], [-3.16, -2.03, 35.51], [-5.47, 0.93, 35.46], [-5.42, -1.24, 34.24], [-3.39, 0.21, 34.21], [-5.67, 1.0, 32.98], [-3.33, -1.97, 32.97], [-3.38, 0.2, 31.72], [-5.42, -1.24, 31.73], [-3.16, -2.05, 30.39], [-5.47, 0.96, 30.51], [-5.37, -1.2, 29.25], [-3.38, 0.19, 29.14], [-5.68, 1.15, 28.09], [-3.25, -2.17, 27.9], [-4.12, 2.62, 39.06], [-2.13, 4.09, 39.08], [-4.33, 4.86, 37.95], [-2.0, 1.89, 38.06], [-2.05, 4.07, 36.71], [-4.09, 2.61, 36.66], [-1.82, 1.83, 35.51], [-4.14, 4.79, 35.46], [-4.09, 2.61, 34.24], [-2.05, 4.06, 34.21], [-4.33, 4.86, 32.98], [-2.01, 1.89, 32.97], [-2.05, 4.06, 31.71], [-4.1, 2.61, 31.75], [-1.79, 1.8, 30.44], [-4.15, 4.77, 30.52], [-3.97, 2.56, 29.33], [-2.02, 4.07, 29.16], [-4.31, 4.65, 28.09], [-1.9, 1.88, 27.89]], "largest_force_eV_per_A": 0.04}, "run_times": ["structure search with the learned potential PET-MAD and D3 (227 atoms): 619 s on 16 vCPUs (Intel Xeon).", "r²SCAN+rVV10 potentials and edges of a bulk crystal in our DFT code (3 atoms): 7 s on 16 vCPUs (Intel Xeon).", "HSE06 band edges of a bulk crystal in our DFT code (3 atoms): 8 s on 16 vCPUs (Intel Xeon).", "r²SCAN+rVV10 relaxation of a slab in our DFT code, 8 runs (80 to 227 atoms): 64 to 3,670 s each on 16 vCPUs (AMD EPYC, Intel Xeon).", "r²SCAN+rVV10 single point of a slab in our DFT code, 3 runs (227 atoms): 560 to 683 s each on 60 vCPUs (Intel Xeon).", "r²SCAN+rVV10 single point of a slab in our DFT code, 4 runs (80 to 147 atoms): 116 to 313 s each on 16 vCPUs (AMD EPYC, Intel Xeon)."]}